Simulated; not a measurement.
{"formula": "K3AgPb2O6", "space_group": "C2/m", "property": "orbital make-up of the electronic states", "method": {"name": "r²SCAN, with Löwdin's projections of the states", "program": "our DFT code", "known_error": "In our tests on 61 crystals, our DFT code and VASP agreed within 0.05 eV on a centre and 1 point on a share nine times in ten, but another choice of orbitals often changes a share by 10 to 60% of itself, and typically moves a centre by 0.1 eV, or by 0.3 for an early metal's d and 0.7 for a metal's p."}, "notes": ["Our DFT code projects the states on free atoms' orbitals, made orthogonal by Löwdin's method, and our own script averages over energy, so counts and shares are approximate.", "A shell's centre is the mean energy of the middle 80% of its filled states, over all its element's atoms, and its marks are the means around their 10% and 90% points. Its count includes its share of the bonds, so a formally empty shell has one too.", "What a shell has below the lowest energy that is counted, as in the 2s bands of N, O and F, is left out, so its count can be short.", "Energies are from the valence-band top, and states are counted down to −12 eV, or −17 for K 3p and Pb 6s. A shell may have gaps between its marks, so its centre is a mean and needn't be a level. Weight in a distant band can pull a mark far out, and the centre too.", "The shares of the highest filled and the lowest empty state are means over any states that are degenerate with them. Those within 0.3 eV can differ, since a flatter band nearby can outweigh that state.", "These states are calculated without spin–orbit coupling, which would split Pb 6p.", "The remaining notes are on the crystal's structure and ground state.", "r²SCAN puts Cu's and Ag's filled d levels too high, so such a compound's gap is typically 0.8 to 1.5 eV too narrow, and can close."], "caution": "Some of these results are doubtful; see the notes after them.", "values": {"filled_shells": {"K 3p": {"electrons_per_atom": 5.9, "centre_eV": -13.15, "lower_mark_eV": -13.6, "upper_mark_eV": -12.9}, "Ag 4d": {"electrons_per_atom": 9.9, "centre_eV": -1.81, "lower_mark_eV": -3.3, "upper_mark_eV": -0.2}, "Pb 6s": {"electrons_per_atom": 1.0, "centre_eV": -7.53, "lower_mark_eV": -8.2, "upper_mark_eV": -6.8}, "Pb 6p": {"electrons_per_atom": 0.9, "centre_eV": -3.92, "lower_mark_eV": -4.5, "upper_mark_eV": -2.6}, "O 2p": {"electrons_per_atom": 5.0, "centre_eV": -2.59, "lower_mark_eV": -4.9, "upper_mark_eV": -1.1}}, "shares_within_0.3_eV_of_the_valence_band_top_percent": {"Ag 4d": 50, "O 2p": 47, "Pb 6p": 1, "the rest": 3}, "shares_within_0.3_eV_of_the_conduction_band_bottom_percent": {"O 2p": 40, "Pb 6s": 16, "Ag 4d": 2, "the rest": 41}, "shares_of_the_highest_filled_state_percent": {"O 2p": 50, "Ag 4d": 47, "the rest": 2}, "shares_of_the_lowest_empty_state_percent": {"O 2p": 36, "Pb 6s": 14, "Ag 4d": 3, "the rest": 47}}, "structure": {"cell": {"a": 5.932, "b": 10.313, "c": 6.424, "beta": 107.54}, "sites": [["K", "2a", 0, 0, 0], ["K", "4g", 0, 0.3476, 0], ["Ag", "2d", 0, 0.5, 0.5], ["Pb", "4h", 0, 0.1676, 0.5], ["O", "4i", 0.1972, 0, 0.691], ["O", "8j", 0.2453, 0.1871, 0.3]], "relaxed_in": "r²SCAN", "starting_structure": "a guess, made by putting other elements into another crystal's structure, and relaxing or resizing it with learned potentials"}, "ground_state": {"method": "r²SCAN", "program": "our DFT code", "energy_above_hull_meV_per_atom": 5, "magnetic_order": "none"}, "notes_on_the_results": {"notes": ["The highest energy at which K 3p holds most of the states is −12.82 eV, and the next band begins 4.50 eV above that.", "The rest of the states lies in shells that aren't named, such as most elements' outer s, or in no orbital, as between the atoms. At the conduction-band bottom it is so large that the named shells are a poor description. Most metals' empty p shells aren't projected on, so their neighbours' counts and shares take in part of that weight."]}, "run_times": {"this_property": ["Our DFT code, r²SCAN single point with density of states (12 atoms, 180 k-points, 1,089-point k-mesh for the density of states): 17 s on 16 vCPUs (AMD EPYC)."]}}